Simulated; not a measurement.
{"formula": "Co2Pt7", "space_group": "Fmmm", "property": "a calculation that gave no result", "of": {"calculation": "the vibrations' shifts with pressure"}, "method": {"name": "the vibrations' shifts with pressure, for the crystal as relaxed in r²SCAN", "program": "dft"}, "notes": ["The remaining notes are on the crystal's structure and ground state.", "r²SCAN can give a metal moments that are too large, or that the real one lacks, and can choose the wrong order."], "structure": {"cell": {"a": 3.855, "b": 11.635, "c": 11.658}, "sites": [["Co", "8h", 0, 0.3316, 0], ["Pt", "4a", 0, 0, 0], ["Pt", "8i", 0, 0, 0.3358], ["Pt", "16m", 0, 0.1696, 0.159]], "relaxed_in": "r²SCAN", "starting_structure": "a guess, made by putting other elements into another crystal's structure, and relaxing or resizing it with learned potentials"}, "ground_state": {"method": "r²SCAN", "program": "dft", "energy_above_hull_meV_per_atom": 0, "magnetic_order": "ferromagnetic"}, "notes_on_the_results": {"notes": ["The force constants of the relaxed, squeezed and stretched cells couldn't all be had. The electrons, or their response, did not reach self-consistency."]}, "run_times": {"this_calculation": ["r²SCAN relaxation in a fixed cell, 6 runs (9 atoms, 648 k-points, spin-polarised): from 22 s (1 step) to 50 s (3 steps) on 16 vCPUs, summing to 3.7 min.", "r²SCAN finite-difference Γ-point phonons with their ground state, with its SCF unconverged, 2 runs (9 atoms, 648 k-points, spin-polarised): 13 to 33 min each on 16 vCPUs.", "Together these used 13 vCPU-hours."]}}